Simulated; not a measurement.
{"material": "Fm-3m Mg₂Si(111) on Pmn2₁ Ag₃PS₄(010)", "family": "junctions of semiconductors and insulators", "design": {"substrate": "Ag3PS4", "film": "Mg2Si", "fit": 1}, "method": "One abrupt interface between two stoichiometric slabs in vacuum, at 0 K, with the film strained to the substrate. Indices are on the axes of each space group's standard setting. Each crystal was relaxed beforehand in r²SCAN+rVV10 in VASP. The learned potential PET-MAD ranked its faces and endings, and with D3 chose the arrangement, and but for magnetic metals and some other magnets set the film's thinning and inner displacements and each slab's far face, which DFT holds as they are. r²SCAN+rVV10 in our DFT code (PAW, 480 eV, dipole correction) relaxed up to 6 Å on each side of the interface, and the same atoms of each slab alone, for up to three pairs of endings. The values are those of the pair with the highest work of separation less the cost of its two cuts, which is the potential's less what the bare slabs gain in DFT. Band edges are those of the unstrained bulk crystals in HSE06, plus any spin–orbit shift from r²SCAN in VASP, lined up by the atoms' potentials in each slab's middle, and followed to the interface along any field there.", "check_against_measurements": {"summary": "The valence offsets were compared with published measurements on 103 pairs, whatever face was measured, and the conduction offsets on 40, many of them derived from measured gaps. They were 0.91 and 0.93 eV off (root mean square). Half of the valence offsets were within 0.38 eV, but 19 missed by over 1 eV, and the worst by 3.9 eV. Sorted afterwards, those with a face that is said to be made neutral by a partly filled plane, or with a warning of a field, did no better than predicting no change, and those with a gap of over 6 eV were about 1.2 eV off. The work and the dipole are unchecked. About a fifth of the library was added after this comparison: most of its magnets, ordered alloys and semimetals, every crystal of over 24 atoms, and those with Pr, Nd or a noble gas.", "properties": {"valence offset": {"bar": "missed, with a mean error in a change of 0.92 eV, against a bar of 0.35 and 1.76 for predicting no change", "least_change_taken_as_resolved": "0.95 eV"}, "conduction offset": {"bar": "missed, with a mean error in a change of 0.70 eV, against a bar of 0.35 and 1.42 for predicting no change", "least_change_taken_as_resolved": "0.95 eV"}}}, "known_limit": "Our DFT code often warns that a k-mesh, which is shifted off Γ, lacks the crystal's symmetry. For 107 bulk crystals with that warning, the HSE06 gaps were within 0.1 eV of VASP's. Its effect on the slabs is untested.", "warnings": ["Nothing tests how far the two crystals would react in time, or whether this interface could be grown. Other faces, endings or oxygen contents can give very different values."], "caution": "Some of these results are doubtful; see the notes after them.", "substrate": {"formula": "Ag3PS4", "space_group": "Pmn2_1", "lattice_lengths_A": [7.557, 6.855, 6.489], "face": "(010)", "cells_in_the_ending": 1, "outer_planes_before_relaxing": "S₂, Ag₂ at 0.3 Å, PS at 1.0 Å, Ag at 1.4 Å", "on_the_relaxed_bare_face": "each element's outermost atom lies at a depth of 0.0 Å for S, 1.0 Å for Ag and 1.0 Å for P", "hse06_gap_eV": 2.3, "r2scan_rvv10_gap_without_spin_orbit_coupling_eV": 1.55, "spin_orbit_coupling_included": true, "bare_ionisation_energy_eV": 6.17, "bare_electron_affinity_eV": 3.88}, "film": {"formula": "Mg2Si", "space_group": "Fm-3m", "lattice_lengths_A": [6.322, 6.322, 6.322], "face": "(111)", "cells_in_the_ending": 1, "outer_planes_before_relaxing": "Mg, Si at 0.9 Å, Mg at 1.8 Å", "on_the_relaxed_bare_face": "each element's outermost atom lies at a depth of 0.0 Å for Mg and 0.7 Å for Si", "note": "The lattice lengths are the unstrained crystal's, and the bare levels the strained film's.", "hse06_gap_eV": 0.54, "r2scan_rvv10_gap_without_spin_orbit_coupling_eV": 0.4, "spin_orbit_coupling_included": false, "bare_ionisation_energy_eV": 3.13, "bare_electron_affinity_eV": 2.6}, "fit": "6 cells of Mg₂Si(111) on 2 of Ag₃PS₄(010), with [1-21] along [100], in 98.1 Å² and 254 atoms; the film is strained by −2.4% and −3.2% in the plane and +1.5% along its normal", "values": {"valence_offset_eV": 1.58, "conduction_offset_eV": -0.18, "work_of_separation_J_per_m2": 0.82, "shortest_distance_across_A": 2.46, "interface_dipole_eV": -1.46, "alignment": "straddling (type I), with the lower conduction edge in Mg₂Si and the higher valence edge in Mg₂Si"}, "standard_errors": {}, "definitions": {"valence_offset_eV": "The film's valence edge less the substrate's.", "conduction_offset_eV": "The film's conduction edge less the substrate's.", "work_of_separation_J_per_m2": "The energy to part the interface into two relaxed slabs, with the film still strained.", "shortest_distance_across_A": "The shortest distance between an atom of the substrate and one of the film.", "interface_dipole_eV": "How far joining raises the film's levels against the substrate's, from where a common vacuum level puts them."}, "search": ["the learned potential PET-MAD, with D3's dispersion, relaxed 32 placings, and has a work of separation of 0.95 J/m² for this one", "Ag₃PS₄ ends, before relaxing and in one cell of its face, in S₂, Ag₂ at 0.3 Å, PS at 1.0 Å, Ag at 1.4 Å", "Mg₂Si ends, before relaxing and in one cell of its face, in Mg, Si at 0.9 Å, Mg at 1.8 Å"], "other_endings": [], "bonding": "shortest distance across 2.46 Å (Si–Ag, the film's atom first); contacts within 1.17 times their covalent radii and 0.7 Å of both atoms' shortest: Si–Ag 3.1 per nm² at 2.46–2.54 Å, Mg–S 4.1 per nm² at 2.49–2.63 Å, Mg–Ag 7.1 per nm² at 2.76–3.05 Å", "structure": {"cell_A": [[0.0, 7.557, 0.0], [-12.977, 0.0, 0.0], [0.0, 0.0, 64.8]], "symbols": "S S Ag Ag P S Ag S S Ag S P Ag Ag S S S S Ag Ag P S Ag S S Ag S P Ag Ag S S S S Ag Ag P S Ag S S Ag S P Ag Ag S S S S Ag Ag P S Ag S S Ag S P Ag Ag S S S S Ag Ag P S Ag S S Ag S P Ag Ag S S S S Ag Ag P S Ag S S Ag S P Ag Ag S S S S Ag Ag P S Ag S S Ag S P Ag Ag S S S S Ag Ag P S Ag S S Ag S P Ag Ag S S Mg Si Mg Mg Si Mg Mg Si Mg Mg Si Mg Mg Si Mg Mg Si Mg Mg Si Mg Mg Si Mg Mg Si Mg Mg Si Mg Mg Si Mg Mg Si Mg Mg Si Mg Mg Si Mg Mg Si Mg Mg Si Mg Mg Si Mg Mg Si Mg Mg Si Mg Mg Si Mg Mg Si Mg Mg Si Mg Mg Si Mg Mg Si Mg Mg Si Mg Mg Si Mg Mg Si Mg Mg Si Mg Mg Si Mg Mg Si Mg Mg Si Mg Mg Si Mg Mg Si Mg Mg Si Mg Mg Si Mg Mg Si Mg Mg Si Mg Mg Si Mg Mg Si Mg Mg Si Mg Mg Si Mg Mg Si Mg", "substrate_atoms": 128, "positions_from_the_learned_potential_A": [[-0.43, 2.12, 6.71], [-0.43, 5.45, 6.72], [-2.63, 1.74, 7.69], [-2.64, 5.8, 7.7], [-6.31, 3.78, 7.75], [-4.26, 3.77, 7.75], [-0.17, 0.01, 8.17], [-4.0, 7.56, 8.76], [-0.71, 3.78, 9.65], [-3.37, 3.78, 10.15], [-1.02, 7.55, 10.59], [-3.07, 7.56, 10.61], [-6.16, 2.18, 11.26], [-6.16, 5.37, 11.26], [-3.71, 1.68, 11.62], [-3.71, 5.88, 11.62], [-0.47, 2.1, 13.75], [-0.47, 5.45, 13.75], [-2.91, 1.69, 14.06], [-2.91, 5.87, 14.06], [-6.32, 3.78, 14.77], [-4.28, 3.78, 14.79], [-0.02, 0.0, 15.11], [-3.94, 0.0, 15.59], [-0.7, 3.78, 16.63], [-3.27, 3.78, 17.11], [-1.04, 0.0, 17.43], [-3.08, 0.0, 17.45], [-6.15, 2.09, 18.15], [-6.15, 5.47, 18.15], [-3.71, 1.68, 18.47], [-3.71, 5.88, 18.47], [-0.47, 2.1, 20.6], [-0.47, 5.45, 20.6], [-2.91, 1.69, 20.92], [-2.91, 5.87, 20.92], [-6.32, 3.78, 21.63], [-4.28, 3.78, 21.64], [-0.02, 0.0, 21.96], [-3.94, 0.0, 22.44], [-0.7, 3.78, 23.49], [-3.27, 3.78, 23.97], [-1.04, 0.0, 24.29], [-3.08, 0.0, 24.3], [-6.15, 2.09, 25.01], [-6.15, 5.47, 25.01], [-3.71, 1.68, 25.33], [-3.71, 5.88, 25.33], [-0.47, 2.1, 27.46], [-0.47, 5.45, 27.46], [-2.89, 1.78, 27.71], [-2.91, 6.1, 27.8], [-6.3, 3.77, 28.49], [-4.26, 3.88, 28.47], [-0.23, 7.55, 28.91], [-4.1, 0.26, 29.23], [-0.82, 3.69, 30.3], [-3.43, 4.33, 30.82], [-1.26, 7.29, 31.26], [-3.27, 0.27, 31.09], [-7.41, 1.6, 32.56], [-5.94, 4.08, 32.58], [-3.47, 2.08, 32.09], [-4.35, 6.37, 32.08], [-6.92, 2.12, 6.71], [-6.92, 5.45, 6.72], [-9.12, 1.74, 7.69], [-9.13, 5.8, 7.7], [-12.8, 3.78, 7.75], [-10.75, 3.77, 7.75], [-6.66, 0.01, 8.17], [-10.49, 7.56, 8.76], [-7.2, 3.78, 9.65], [-9.86, 3.78, 10.15], [-7.51, 7.55, 10.59], [-9.56, 7.56, 10.61], [-12.65, 2.18, 11.26], [-12.65, 5.37, 11.26], [-10.2, 1.68, 11.62], [-10.2, 5.88, 11.62], [-6.96, 2.1, 13.75], [-6.96, 5.45, 13.75], [-9.4, 1.69, 14.06], [-9.4, 5.87, 14.06], [-12.81, 3.78, 14.77], [-10.77, 3.78, 14.79], [-6.51, 0.0, 15.11], [-10.43, 0.0, 15.59], [-7.19, 3.78, 16.63], [-9.75, 3.78, 17.11], [-7.53, 0.0, 17.43], [-9.57, 0.0, 17.45], [-12.64, 2.09, 18.15], [-12.64, 5.47, 18.15], [-10.2, 1.68, 18.47], [-10.2, 5.88, 18.47], [-6.96, 2.1, 20.6], [-6.96, 5.45, 20.6], [-9.4, 1.69, 20.92], [-9.4, 5.87, 20.92], [-12.81, 3.78, 21.63], [-10.77, 3.78, 21.64], [-6.51, 0.0, 21.96], [-10.43, 0.0, 22.44], [-7.19, 3.78, 23.49], [-9.75, 3.78, 23.97], [-7.53, 0.0, 24.29], [-9.57, 0.0, 24.3], [-12.64, 2.09, 25.01], [-12.64, 5.47, 25.01], [-10.2, 1.68, 25.33], [-10.2, 5.88, 25.33], [-6.96, 2.1, 27.46], [-6.96, 5.45, 27.46], [-9.35, 1.67, 27.73], [-9.39, 5.75, 27.75], [-12.82, 3.79, 28.46], [-10.79, 3.72, 28.46], [-6.73, 7.55, 28.94], [-10.56, 7.54, 29.04], [-7.09, 3.54, 30.44], [-9.55, 4.06, 30.67], [-7.91, 6.98, 31.22], [-9.92, 7.4, 30.96], [-12.75, 1.74, 31.39], [-0.97, 4.86, 32.55], [-10.3, 1.74, 31.79], [-11.03, 5.87, 31.73], [-5.4, 7.08, 58.09], [-5.4, 4.56, 57.31], [-7.56, 5.82, 56.31], [-5.39, 4.56, 54.53], [-7.56, 5.82, 53.57], [-5.4, 7.08, 52.65], [-7.56, 5.82, 50.83], [-5.4, 7.08, 49.89], [-5.4, 4.56, 48.95], [-5.4, 7.07, 47.12], [-5.4, 4.56, 46.18], [-7.56, 5.82, 45.24], [-5.4, 4.56, 43.42], [-7.56, 5.82, 42.48], [-5.4, 7.08, 41.54], [-7.56, 5.82, 39.71], [-5.42, 7.06, 38.79], [-5.42, 4.54, 37.82], [-5.42, 7.04, 36.01], [-5.41, 4.53, 35.0], [-7.72, 5.9, 33.88], [-9.72, 7.08, 58.09], [-9.72, 4.56, 57.31], [-11.88, 5.82, 56.31], [-9.72, 4.56, 54.53], [-11.88, 5.82, 53.57], [-9.72, 7.08, 52.65], [-11.89, 5.82, 50.83], [-9.72, 7.08, 49.89], [-9.72, 4.56, 48.95], [-9.72, 7.07, 47.12], [-9.72, 4.56, 46.18], [-11.88, 5.82, 45.24], [-9.72, 4.56, 43.42], [-11.88, 5.82, 42.48], [-9.72, 7.08, 41.54], [-11.89, 5.82, 39.71], [-9.71, 7.09, 38.78], [-9.71, 4.56, 37.8], [-9.73, 7.08, 36.0], [-9.7, 4.56, 35.11], [-11.75, 5.91, 34.12], [-7.56, 3.3, 58.09], [-7.56, 0.78, 57.31], [-9.72, 2.04, 56.31], [-7.56, 0.78, 54.53], [-9.72, 2.04, 53.57], [-7.56, 3.3, 52.65], [-9.72, 2.04, 50.83], [-7.56, 3.3, 49.89], [-7.56, 0.78, 48.95], [-7.56, 3.3, 47.12], [-7.56, 0.78, 46.18], [-9.72, 2.04, 45.24], [-7.56, 0.78, 43.42], [-9.72, 2.04, 42.48], [-7.56, 3.3, 41.54], [-9.72, 2.04, 39.71], [-7.56, 3.3, 38.8], [-7.56, 0.81, 37.81], [-7.55, 3.32, 35.96], [-7.52, 0.8, 35.02], [-9.81, 2.04, 34.21], [-1.07, 7.08, 58.09], [-1.07, 4.56, 57.31], [-3.23, 5.82, 56.31], [-1.07, 4.56, 54.53], [-3.23, 5.82, 53.57], [-1.07, 7.08, 52.65], [-3.23, 5.82, 50.83], [-1.07, 7.08, 49.89], [-1.07, 4.56, 48.95], [-1.07, 7.07, 47.12], [-1.07, 4.56, 46.18], [-3.23, 5.82, 45.24], [-1.07, 4.56, 43.42], [-3.23, 5.82, 42.48], [-1.07, 7.08, 41.54], [-3.23, 5.82, 39.71], [-1.06, 7.06, 38.84], [-1.06, 4.57, 37.84], [-1.03, 7.07, 36.07], [-1.06, 4.54, 35.0], [-3.23, 5.92, 34.22], [-11.88, 3.3, 58.09], [-11.88, 0.78, 57.31], [-1.07, 2.04, 56.31], [-11.88, 0.78, 54.53], [-1.07, 2.04, 53.57], [-11.88, 3.3, 52.65], [-1.07, 2.04, 50.83], [-11.88, 3.3, 49.89], [-11.88, 0.78, 48.95], [-11.89, 3.3, 47.12], [-11.88, 0.78, 46.18], [-1.07, 2.04, 45.24], [-11.89, 0.78, 43.42], [-1.07, 2.04, 42.48], [-11.88, 3.3, 41.54], [-1.07, 2.04, 39.71], [-11.89, 3.31, 38.79], [-11.89, 0.8, 37.82], [-11.89, 3.3, 35.96], [-11.95, 0.8, 35.12], [-1.27, 1.9, 33.99], [-3.23, 3.3, 58.09], [-3.23, 0.78, 57.31], [-5.39, 2.04, 56.31], [-3.23, 0.78, 54.53], [-5.4, 2.04, 53.57], [-3.23, 3.3, 52.65], [-5.4, 2.04, 50.83], [-3.23, 3.3, 49.89], [-3.23, 0.78, 48.95], [-3.23, 3.3, 47.12], [-3.23, 0.78, 46.18], [-5.4, 2.04, 45.24], [-3.23, 0.78, 43.42], [-5.4, 2.04, 42.48], [-3.23, 3.3, 41.54], [-5.4, 2.04, 39.71], [-3.23, 3.32, 38.79], [-3.23, 0.76, 37.94], [-3.21, 3.27, 36.02], [-3.19, 0.73, 35.38], [-5.12, 1.88, 34.12]], "relaxed_positions_A": [[-0.43, 2.12, 6.71], [-0.43, 5.45, 6.72], [-2.63, 1.74, 7.69], [-2.64, 5.8, 7.7], [-6.31, 3.78, 7.75], [-4.26, 3.77, 7.75], [-0.17, 0.01, 8.17], [-4.0, 7.56, 8.76], [-0.71, 3.78, 9.65], [-3.37, 3.78, 10.15], [-1.02, 7.55, 10.59], [-3.07, 7.56, 10.61], [-6.16, 2.18, 11.26], [-6.16, 5.37, 11.26], [-3.71, 1.68, 11.62], [-3.71, 5.88, 11.62], [-0.47, 2.1, 13.75], [-0.47, 5.45, 13.75], [-2.91, 1.69, 14.06], [-2.91, 5.87, 14.06], [-6.32, 3.78, 14.77], [-4.28, 3.78, 14.79], [-0.02, 0.0, 15.11], [-3.94, 0.0, 15.59], [-0.7, 3.78, 16.63], [-3.27, 3.78, 17.11], [-1.04, 0.0, 17.43], [-3.08, 0.0, 17.45], [-6.15, 2.09, 18.15], [-6.15, 5.47, 18.15], [-3.71, 1.68, 18.47], [-3.71, 5.88, 18.47], [-0.47, 2.1, 20.6], [-0.47, 5.45, 20.6], [-2.91, 1.69, 20.92], [-2.91, 5.87, 20.92], [-6.32, 3.78, 21.63], [-4.28, 3.78, 21.64], [-0.02, 0.0, 21.96], [-3.94, 0.0, 22.44], [-0.7, 3.78, 23.49], [-3.27, 3.78, 23.97], [-1.04, 0.0, 24.29], [-3.08, 0.0, 24.3], [-6.15, 2.09, 25.01], [-6.15, 5.47, 25.01], [-3.71, 1.68, 25.33], [-3.71, 5.88, 25.33], [-0.47, 2.1, 27.46], [-0.47, 5.45, 27.46], [-2.89, 1.81, 27.73], [-2.89, 6.01, 27.79], [-6.32, 3.77, 28.5], [-4.28, 3.86, 28.46], [-0.18, 7.56, 28.93], [-4.07, 0.18, 29.17], [-0.85, 3.68, 30.3], [-3.43, 4.34, 30.82], [-1.28, 7.3, 31.22], [-3.29, 0.26, 31.06], [-7.31, 1.48, 32.61], [-5.97, 4.11, 32.58], [-3.67, 2.06, 31.98], [-4.34, 6.33, 32.07], [-6.92, 2.12, 6.71], [-6.92, 5.45, 6.72], [-9.12, 1.74, 7.69], [-9.13, 5.8, 7.7], [-12.8, 3.78, 7.75], [-10.75, 3.77, 7.75], [-6.66, 0.01, 8.17], [-10.49, 7.56, 8.76], [-7.2, 3.78, 9.65], [-9.86, 3.78, 10.15], [-7.51, 7.55, 10.59], [-9.56, 7.56, 10.61], [-12.65, 2.18, 11.26], [-12.65, 5.37, 11.26], [-10.2, 1.68, 11.62], [-10.2, 5.88, 11.62], [-6.96, 2.1, 13.75], [-6.96, 5.45, 13.75], [-9.4, 1.69, 14.06], [-9.4, 5.87, 14.06], [-12.81, 3.78, 14.77], [-10.77, 3.78, 14.79], [-6.51, 0.0, 15.11], [-10.43, 0.0, 15.59], [-7.19, 3.78, 16.63], [-9.75, 3.78, 17.11], [-7.53, 0.0, 17.43], [-9.57, 0.0, 17.45], [-12.64, 2.09, 18.15], [-12.64, 5.47, 18.15], [-10.2, 1.68, 18.47], [-10.2, 5.88, 18.47], [-6.96, 2.1, 20.6], [-6.96, 5.45, 20.6], [-9.4, 1.69, 20.92], [-9.4, 5.87, 20.92], [-12.81, 3.78, 21.63], [-10.77, 3.78, 21.64], [-6.51, 0.0, 21.96], [-10.43, 0.0, 22.44], [-7.19, 3.78, 23.49], [-9.75, 3.78, 23.97], [-7.53, 0.0, 24.29], [-9.57, 0.0, 24.3], [-12.64, 2.09, 25.01], [-12.64, 5.47, 25.01], [-10.2, 1.68, 25.33], [-10.2, 5.88, 25.33], [-6.96, 2.1, 27.46], [-6.96, 5.45, 27.46], [-9.36, 1.74, 27.74], [-9.39, 5.74, 27.75], [-12.84, 3.79, 28.48], [-10.81, 3.74, 28.49], [-6.67, 7.58, 28.95], [-10.55, 7.56, 29.01], [-7.11, 3.56, 30.42], [-9.58, 4.07, 30.71], [-7.9, 6.99, 31.13], [-9.9, 7.44, 30.95], [-12.76, 1.74, 31.49], [-0.92, 4.78, 32.57], [-10.3, 1.75, 31.78], [-11.03, 5.91, 31.73], [-5.36, 7.08, 58.15], [-5.37, 4.57, 57.38], [-7.53, 5.83, 56.37], [-5.36, 4.56, 54.59], [-7.53, 5.83, 53.63], [-5.37, 7.09, 52.71], [-7.53, 5.82, 50.89], [-5.37, 7.08, 49.95], [-5.37, 4.57, 49.01], [-5.37, 7.08, 47.18], [-5.37, 4.57, 46.24], [-7.53, 5.83, 45.3], [-5.37, 4.56, 43.48], [-7.53, 5.83, 42.54], [-5.37, 7.09, 41.6], [-7.53, 5.82, 39.77], [-5.39, 7.06, 38.82], [-5.4, 4.55, 37.89], [-5.37, 7.06, 36.06], [-5.38, 4.53, 35.01], [-7.65, 5.88, 34.08], [-9.69, 7.08, 58.15], [-9.69, 4.57, 57.38], [-11.85, 5.83, 56.37], [-9.69, 4.56, 54.59], [-11.85, 5.83, 53.63], [-9.69, 7.09, 52.71], [-11.85, 5.82, 50.89], [-9.69, 7.08, 49.95], [-9.69, 4.57, 49.01], [-9.69, 7.08, 47.18], [-9.69, 4.57, 46.24], [-11.85, 5.83, 45.3], [-9.69, 4.56, 43.48], [-11.85, 5.83, 42.54], [-9.69, 7.09, 41.6], [-11.85, 5.82, 39.77], [-9.68, 7.1, 38.81], [-9.68, 4.56, 37.87], [-9.7, 7.08, 36.05], [-9.66, 4.54, 35.15], [-11.71, 5.91, 34.17], [-7.53, 3.31, 58.15], [-7.53, 0.79, 57.38], [-9.69, 2.05, 56.37], [-7.53, 0.78, 54.59], [-9.69, 2.05, 53.63], [-7.53, 3.31, 52.71], [-9.69, 2.04, 50.89], [-7.53, 3.31, 49.95], [-7.53, 0.79, 49.01], [-7.53, 3.3, 47.18], [-7.53, 0.79, 46.24], [-9.69, 2.05, 45.3], [-7.53, 0.78, 43.48], [-9.69, 2.05, 42.54], [-7.53, 3.31, 41.6], [-9.69, 2.04, 39.77], [-7.53, 3.3, 38.84], [-7.52, 0.82, 37.89], [-7.52, 3.31, 36.02], [-7.49, 0.81, 35.05], [-9.77, 2.04, 34.24], [-1.04, 7.08, 58.15], [-1.04, 4.57, 57.38], [-3.2, 5.83, 56.37], [-1.04, 4.56, 54.59], [-3.2, 5.83, 53.63], [-1.04, 7.09, 52.71], [-3.2, 5.82, 50.89], [-1.04, 7.08, 49.95], [-1.04, 4.57, 49.01], [-1.04, 7.08, 47.18], [-1.04, 4.57, 46.24], [-3.2, 5.83, 45.3], [-1.04, 4.56, 43.48], [-3.2, 5.83, 42.54], [-1.04, 7.09, 41.6], [-3.2, 5.82, 39.77], [-1.03, 7.06, 38.88], [-1.03, 4.57, 37.92], [-0.99, 7.06, 36.13], [-1.02, 4.56, 35.02], [-3.19, 5.93, 34.25], [-11.85, 3.31, 58.15], [-11.85, 0.79, 57.38], [-1.04, 2.05, 56.37], [-11.85, 0.78, 54.59], [-1.04, 2.05, 53.63], [-11.85, 3.31, 52.71], [-1.04, 2.04, 50.89], [-11.85, 3.31, 49.95], [-11.85, 0.79, 49.01], [-11.85, 3.3, 47.18], [-11.85, 0.79, 46.24], [-1.04, 2.05, 45.3], [-11.85, 0.78, 43.48], [-1.04, 2.05, 42.54], [-11.85, 3.31, 41.6], [-1.04, 2.04, 39.77], [-11.86, 3.32, 38.83], [-11.87, 0.8, 37.89], [-11.85, 3.31, 36.03], [-11.9, 0.8, 35.16], [-1.13, 1.95, 34.19], [-3.2, 3.31, 58.15], [-3.2, 0.79, 57.38], [-5.36, 2.05, 56.37], [-3.2, 0.78, 54.59], [-5.37, 2.05, 53.63], [-3.2, 3.31, 52.71], [-5.37, 2.04, 50.89], [-3.2, 3.31, 49.95], [-3.2, 0.79, 49.01], [-3.2, 3.3, 47.18], [-3.2, 0.79, 46.24], [-5.37, 2.05, 45.3], [-3.2, 0.78, 43.48], [-5.37, 2.05, 42.54], [-3.2, 3.31, 41.6], [-5.37, 2.04, 39.77], [-3.21, 3.33, 38.82], [-3.19, 0.77, 37.97], [-3.18, 3.29, 36.06], [-3.14, 0.74, 35.37], [-5.1, 1.9, 34.19]], "largest_force_eV_per_A": 0.025}, "notes_on_the_results": {"warnings": ["The joined cell has rearranged, moving an atom of Ag in Ag₃PS₄ by 1.6 Å, and another search could end elsewhere."]}, "run_times": ["structure search with the learned potential PET-MAD and D3 (254 atoms): 530 s on 16 vCPUs (AMD EPYC).", "r²SCAN+rVV10 potentials and edges of a bulk crystal in our DFT code, 2 runs (3 to 16 atoms): 5 to 18 s each on 16 vCPUs (AMD EPYC, Intel Xeon).", "HSE06 band edges of a bulk crystal in our DFT code, 2 runs (3 to 16 atoms): 7 to 8 s each on 16 vCPUs (AMD EPYC).", "r²SCAN+rVV10 relaxation of a slab in our DFT code, 3 runs (126 to 254 atoms): 89 to 791 s each on 16 vCPUs (AMD EPYC, Intel Xeon).", "r²SCAN+rVV10 single point of a slab in our DFT code, 3 runs (126 to 254 atoms): 82 to 438 s each on 16 vCPUs (AMD EPYC)."]}